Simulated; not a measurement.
{"material": "Pnma NiGe(011) on F-43m GaP(110)", "family": "metals on semiconductors and insulators", "design": {"substrate": "GaP", "film": "NiGe", "fit": 1}, "method": "One abrupt interface between two stoichiometric slabs in vacuum, at 0 K, with the film strained to the substrate. Indices are on the axes of each space group's standard setting. Each crystal was relaxed beforehand in r²SCAN+rVV10 in VASP. The learned potential PET-MAD ranked its faces and endings, and with D3 chose the arrangement, and but for magnetic metals and some other magnets set the film's thinning and inner displacements and each slab's far face, which DFT holds as they are. r²SCAN+rVV10 in our DFT code (PAW, 480 eV, dipole correction) relaxed up to 6 Å on each side of the interface, and the same atoms of each slab alone, for up to three pairs of endings. The values are those of the pair with the highest work of separation less the cost of its two cuts, which is the potential's less what the bare slabs gain in DFT. Band edges are those of the unstrained bulk crystals in HSE06, plus any spin–orbit shift from r²SCAN in VASP, lined up by the atoms' potentials in each slab's middle, and followed to the interface along any field there.", "check_against_measurements": {"summary": "The barriers were compared with published measurements on 249 pairs, whatever face was measured and with a pair's two barriers related by its measured gap, and were 0.45 eV off for electrons and 0.53 for holes (root mean square), with the largest misses on wide gaps. Their differences between two substrates under one metal beat predicting none, though for electrons only narrowly without the gaps of over 5 eV, but those between two metals on one substrate didn't: they were 0.44 eV off against 0.38, though 70% of those measured at 0.2 eV or more had the right sign. The works were compared with those of 62 pairs, mostly from liquid drops on ceramics or glass and then raised by 28% (the median by which the solid metals' calculated surface energies exceed their liquids' measured surface tensions), and were 0.76 J/m² too high on average, most of all on nitrides, SiC and diamond, and their differences were worse than predicting none (1.04 against 0.54 J/m²). The dipole is unchecked. Where two metals' barriers were calculated to differ by 0.65 eV or more, the measured difference was typically a third of that, so a ranking of metals is the calculation's, and may not hold in real contacts. The 25 electron barriers that were calculated at 0.6 eV or less, with 1.5 eV or more for holes, were 0.5 eV too low on average. About a fifth of the library was added after this comparison: most of its magnets, ordered alloys and semimetals, every crystal of over 24 atoms, and those with Pr, Nd or a noble gas. Eleven electron barriers with those metals, seven of them Cr's, were then 0.77 eV off, or 0.43 without Cr on BN, which was 2.2 eV too low. Three more were stopped unfinished.", "properties": {"electron barrier": {"bar": "missed, with an error in a change of substrate of 0.63 eV, against a bar of 0.40 and 1.31 for predicting no change", "least_change_taken_as_resolved": "0.65 eV"}, "hole barrier": {"bar": "missed, with an error in a change of substrate of 0.80 eV, against a bar of 0.40 and 1.71 for predicting no change", "least_change_taken_as_resolved": "0.8 eV"}}, "failed": {"a barrier's change between two metals on one substrate": "an error of 0.44 eV, against a bar of 0.40 and 0.38 for predicting no change", "work of separation": "an error in a change of 1.04 J/m², against a bar of 0.45 and 0.54 for predicting no change"}}, "known_limit": "Against measurements of liquid metals on crystals with a gap, this method's works of separation did worse than predicting no change. They are those of ideal, clean faces, and can be many times the measured ones, above all on diamond, SiC and nitrides. Our DFT code often warns that a k-mesh, which is shifted off Γ, lacks the crystal's symmetry. For 107 bulk crystals with that warning, the HSE06 gaps were within 0.1 eV of VASP's. Its effect on the slabs is untested.", "warnings": ["Nothing tests how far the two crystals would react in time, or whether this interface could be grown. Other faces, endings or oxygen contents can give very different values."], "substrate": {"formula": "GaP", "space_group": "F-43m", "lattice_lengths_A": [5.434, 5.434, 5.434], "face": "(110)", "cells_in_the_ending": 1, "outer_planes_before_relaxing": "GaP, GaP at 1.9 Å", "on_the_relaxed_bare_face": "each element's outermost atom lies at a depth of 0.0 Å for P and 0.6 Å for Ga", "hse06_gap_eV": 2.21, "r2scan_rvv10_gap_without_spin_orbit_coupling_eV": 1.79, "spin_orbit_coupling_included": true, "bare_ionisation_energy_eV": 5.75, "bare_electron_affinity_eV": 3.53}, "film": {"formula": "NiGe", "space_group": "Pnma", "lattice_lengths_A": [5.315, 3.426, 5.777], "face": "(011)", "cells_in_the_ending": 1, "outer_planes_before_relaxing": "Ge₂, Ni₂ at 0.8 Å, Ni₂ at 1.2 Å, Ge₂ at 2.0 Å", "on_the_relaxed_bare_face": "each element's outermost atom lies at a depth of 0.0 Å for Ge and 0.9 Å for Ni", "note": "The lattice lengths are the unstrained crystal's, and the bare levels the strained film's.", "bare_work_function_eV": 4.82}, "fit": "3 cells of NiGe(011) on 5 of GaP(110), with [100] along [001], in 104.4 Å² and 196 atoms; the film is strained by +2.2% and −4.6% in the plane and +0.6% along its normal", "values": {"electron_barrier_eV": 1.38, "hole_barrier_eV": 0.83, "work_of_separation_J_per_m2": 1.57, "shortest_distance_across_A": 2.27, "interface_dipole_eV": -0.09}, "standard_errors": {}, "definitions": {"electron_barrier_eV": "The substrate's conduction edge less the Fermi level.", "hole_barrier_eV": "The Fermi level less the substrate's valence edge.", "work_of_separation_J_per_m2": "The energy to part the interface into two relaxed slabs, with the film still strained.", "shortest_distance_across_A": "The shortest distance between an atom of the substrate and one of the film.", "interface_dipole_eV": "How far joining raises the film's levels against the substrate's, from where a common vacuum level puts them."}, "search": ["the learned potential PET-MAD, with D3's dispersion, relaxed 32 placings, and has a work of separation of 1.63 J/m² for this one", "GaP ends, before relaxing and in one cell of its face, in GaP, GaP at 1.9 Å", "NiGe ends, before relaxing and in one cell of its face, in Ge₂, Ni₂ at 0.8 Å, Ni₂ at 1.2 Å, Ge₂ at 2.0 Å"], "other_endings": [], "bonding": "shortest distance across 2.27 Å (Ni–P, the film's atom first); contacts within 1.17 times their covalent radii and 0.7 Å of both atoms' shortest: Ni–P 4.8 per nm² at 2.27–2.65 Å, Ge–P 2.9 per nm² at 2.33–2.46 Å, Ni–Ga 4.8 per nm² at 2.39–2.87 Å, Ge–Ga 3.8 per nm² at 2.45–2.77 Å", "structure": {"cell_A": [[0.0, 5.434, 0.0], [-19.214, 0.0, 0.0], [0.0, 0.0, 43.2]], "symbols": "Ga P Ga P Ga P Ga P Ga P Ga P Ga P Ga P Ga P Ga P Ga P Ga P Ga P Ga P Ga P Ga P Ga P Ga P Ga P Ga P Ga P Ga P Ga P Ga P Ga P Ga P Ga P Ga P Ga P Ga P Ga P Ga P Ga P Ga P Ga P Ga P Ga P Ga P Ga P Ga P Ga P Ga P Ga P Ga P Ga P Ga P Ga P Ga P Ga P Ga P Ge Ge Ni Ni Ni Ni Ge Ge Ge Ge Ni Ni Ni Ni Ge Ge Ge Ge Ni Ni Ni Ni Ge Ge Ge Ge Ni Ni Ni Ni Ge Ge Ge Ge Ni Ni Ni Ni Ge Ge Ge Ge Ni Ni Ni Ni Ge Ge Ge Ge Ni Ni Ni Ni Ge Ge Ge Ge Ni Ni Ni Ni Ge Ge Ge Ge Ni Ni Ni Ni Ge Ge Ge Ge Ni Ni Ni Ni Ge Ge Ge Ge Ni Ni Ni Ni Ge Ge Ge Ge Ni Ni Ni Ni Ge Ge", "substrate_atoms": 100, "positions_from_the_learned_potential_A": [[-13.46, 2.34, 7.34], [-15.38, 1.2, 6.74], [-15.37, 0.0, 8.79], [-13.45, 4.08, 8.87], [-13.45, 2.7, 10.8], [-15.37, 1.34, 10.76], [-15.37, 0.0, 12.7], [-13.45, 4.08, 12.7], [-13.45, 2.72, 14.62], [-15.37, 1.36, 14.62], [-15.37, 0.0, 16.54], [-13.45, 4.08, 16.54], [-13.45, 2.72, 18.46], [-15.37, 1.36, 18.46], [-15.37, 5.41, 20.34], [-13.44, 4.07, 20.38], [-13.43, 2.65, 22.25], [-15.38, 1.36, 22.22], [-15.43, 0.0, 24.11], [-13.48, 4.01, 24.18], [-9.61, 2.34, 7.34], [-11.53, 1.2, 6.74], [-11.53, 0.0, 8.79], [-9.61, 4.08, 8.87], [-9.61, 2.7, 10.8], [-11.53, 1.34, 10.76], [-11.53, 0.0, 12.7], [-9.61, 4.08, 12.7], [-9.61, 2.72, 14.62], [-11.53, 1.36, 14.62], [-11.53, 0.0, 16.54], [-9.61, 4.08, 16.54], [-9.61, 2.72, 18.46], [-11.53, 1.36, 18.46], [-11.51, 5.42, 20.39], [-9.61, 4.05, 20.42], [-9.59, 2.64, 22.34], [-11.51, 1.28, 22.36], [-11.51, 5.38, 24.36], [-9.57, 3.86, 24.41], [-5.77, 2.34, 7.34], [-7.69, 1.2, 6.74], [-7.69, 0.0, 8.79], [-5.77, 4.08, 8.87], [-5.76, 2.7, 10.8], [-7.69, 1.34, 10.76], [-7.69, 0.0, 12.7], [-5.76, 4.08, 12.7], [-5.76, 2.72, 14.62], [-7.69, 1.36, 14.62], [-7.69, 0.0, 16.54], [-5.76, 4.08, 16.54], [-5.76, 2.72, 18.46], [-7.69, 1.36, 18.46], [-7.7, 5.42, 20.38], [-5.77, 4.09, 20.33], [-5.79, 2.67, 22.17], [-7.69, 1.29, 22.34], [-7.7, 5.43, 24.37], [-5.77, 4.08, 24.01], [-1.93, 2.34, 7.34], [-3.85, 1.2, 6.74], [-3.84, 0.0, 8.79], [-1.92, 4.08, 8.87], [-1.92, 2.7, 10.8], [-3.84, 1.34, 10.76], [-3.84, 0.0, 12.7], [-1.92, 4.08, 12.7], [-1.92, 2.72, 14.62], [-3.84, 1.36, 14.62], [-3.84, 0.0, 16.54], [-1.92, 4.08, 16.54], [-1.92, 2.72, 18.46], [-3.84, 1.36, 18.46], [-3.83, 5.43, 20.36], [-1.91, 4.08, 20.4], [-1.92, 2.79, 22.37], [-3.84, 1.4, 22.24], [-3.85, 0.05, 24.15], [-1.9, 4.18, 24.32], [-17.3, 2.34, 7.34], [-0.01, 1.2, 6.74], [-0.0, 0.0, 8.79], [-17.29, 4.08, 8.87], [-17.29, 2.7, 10.8], [-0.0, 1.34, 10.76], [0.0, 0.0, 12.7], [-17.29, 4.08, 12.7], [-17.29, 2.72, 14.62], [0.0, 1.36, 14.62], [0.0, 0.0, 16.54], [-17.29, 4.08, 16.54], [-17.29, 2.72, 18.46], [0.0, 1.36, 18.46], [-0.0, 0.02, 20.39], [-17.3, 4.08, 20.4], [-17.29, 2.76, 22.37], [-0.0, 1.43, 22.27], [-0.01, 0.17, 24.23], [-17.38, 4.11, 24.38], [-1.54, 5.3, 36.46], [-4.74, 4.5, 36.46], [-6.0, 0.8, 35.59], [-2.8, 3.56, 35.6], [-3.46, 0.73, 35.32], [-6.66, 3.64, 35.32], [-1.53, 1.85, 34.61], [-4.74, 2.51, 34.61], [-6.35, 5.2, 33.56], [-3.14, 4.6, 33.56], [-4.45, 0.89, 32.75], [-7.65, 3.47, 32.74], [-1.82, 0.81, 32.42], [-5.02, 3.56, 32.42], [-6.33, 1.86, 31.55], [-3.13, 2.51, 31.55], [-4.69, 5.21, 30.66], [-1.47, 4.58, 30.67], [-2.76, 0.84, 29.82], [-6.0, 3.52, 29.75], [-6.58, 0.78, 29.42], [-3.34, 3.59, 29.5], [-4.63, 1.84, 28.71], [-1.46, 2.48, 28.59], [-3.02, 5.18, 27.69], [-6.28, 4.57, 27.62], [-7.53, 0.91, 26.67], [-4.3, 3.42, 27.02], [-4.99, 0.81, 26.64], [-1.74, 3.48, 26.44], [-3.06, 1.72, 25.85], [-6.15, 2.64, 25.79], [-14.35, 5.3, 36.46], [-17.55, 4.5, 36.46], [-18.81, 0.8, 35.59], [-15.61, 3.56, 35.6], [-16.26, 0.73, 35.32], [-0.25, 3.64, 35.32], [-14.34, 1.85, 34.61], [-17.54, 2.51, 34.61], [-19.16, 5.2, 33.56], [-15.95, 4.6, 33.56], [-17.26, 0.89, 32.75], [-1.25, 3.47, 32.74], [-14.63, 0.81, 32.42], [-17.83, 3.56, 32.42], [-19.14, 1.86, 31.55], [-15.94, 2.51, 31.55], [-17.5, 5.23, 30.65], [-14.29, 4.6, 30.65], [-15.59, 0.86, 29.77], [-18.8, 3.5, 29.82], [-0.14, 0.76, 29.43], [-16.18, 3.6, 29.47], [-17.48, 1.91, 28.57], [-14.26, 2.54, 28.65], [-15.86, 5.18, 27.66], [-19.05, 4.47, 27.65], [-1.11, 0.8, 26.87], [-17.13, 3.46, 26.57], [-17.81, 0.72, 26.62], [-14.56, 3.56, 26.54], [-15.78, 1.69, 25.83], [-19.04, 2.42, 25.66], [-7.94, 5.3, 36.46], [-11.15, 4.5, 36.46], [-12.41, 0.8, 35.59], [-9.21, 3.56, 35.6], [-9.86, 0.73, 35.32], [-13.06, 3.64, 35.32], [-7.94, 1.85, 34.61], [-11.14, 2.51, 34.61], [-12.75, 5.2, 33.56], [-9.54, 4.6, 33.56], [-10.86, 0.89, 32.75], [-14.06, 3.47, 32.74], [-8.22, 0.81, 32.42], [-11.43, 3.56, 32.42], [-12.73, 1.86, 31.55], [-9.53, 2.51, 31.55], [-11.08, 5.23, 30.66], [-7.88, 4.59, 30.65], [-9.18, 0.87, 29.81], [-12.38, 3.53, 29.82], [-12.94, 0.79, 29.45], [-9.75, 3.62, 29.45], [-11.04, 1.93, 28.6], [-7.89, 2.49, 28.56], [-9.42, 5.27, 27.69], [-12.61, 4.56, 27.66], [-13.91, 0.9, 26.98], [-10.7, 3.56, 26.7], [-11.35, 0.84, 26.56], [-8.22, 3.6, 26.5], [-9.44, 1.72, 25.61], [-12.64, 2.53, 25.82]], "relaxed_positions_A": [[-13.46, 2.34, 7.34], [-15.38, 1.2, 6.74], [-15.37, 0.0, 8.79], [-13.45, 4.08, 8.87], [-13.45, 2.7, 10.8], [-15.37, 1.34, 10.76], [-15.37, 0.0, 12.7], [-13.45, 4.08, 12.7], [-13.45, 2.72, 14.62], [-15.37, 1.36, 14.62], [-15.37, 0.0, 16.54], [-13.45, 4.08, 16.54], [-13.45, 2.72, 18.46], [-15.37, 1.36, 18.46], [-15.37, 5.41, 20.34], [-13.44, 4.07, 20.39], [-13.44, 2.67, 22.29], [-15.38, 1.37, 22.2], [-15.46, 0.03, 24.1], [-13.5, 4.03, 24.22], [-9.61, 2.34, 7.34], [-11.53, 1.2, 6.74], [-11.53, 0.0, 8.79], [-9.61, 4.08, 8.87], [-9.61, 2.7, 10.8], [-11.53, 1.34, 10.76], [-11.53, 0.0, 12.7], [-9.61, 4.08, 12.7], [-9.61, 2.72, 14.62], [-11.53, 1.36, 14.62], [-11.53, 0.0, 16.54], [-9.61, 4.08, 16.54], [-9.61, 2.72, 18.46], [-11.53, 1.36, 18.46], [-11.52, 5.43, 20.4], [-9.62, 4.04, 20.43], [-9.6, 2.64, 22.35], [-11.52, 1.28, 22.37], [-11.51, 5.39, 24.38], [-9.58, 3.87, 24.43], [-5.77, 2.34, 7.34], [-7.69, 1.2, 6.74], [-7.69, 0.0, 8.79], [-5.77, 4.08, 8.87], [-5.76, 2.7, 10.8], [-7.69, 1.34, 10.76], [-7.69, 0.0, 12.7], [-5.76, 4.08, 12.7], [-5.76, 2.72, 14.62], [-7.69, 1.36, 14.62], [-7.69, 0.0, 16.54], [-5.76, 4.08, 16.54], [-5.76, 2.72, 18.46], [-7.69, 1.36, 18.46], [-7.71, 5.41, 20.38], [-5.77, 4.09, 20.34], [-5.79, 2.66, 22.17], [-7.69, 1.28, 22.34], [-7.69, 5.42, 24.38], [-5.77, 4.06, 24.02], [-1.93, 2.34, 7.34], [-3.85, 1.2, 6.74], [-3.84, 0.0, 8.79], [-1.92, 4.08, 8.87], [-1.92, 2.7, 10.8], [-3.84, 1.34, 10.76], [-3.84, 0.0, 12.7], [-1.92, 4.08, 12.7], [-1.92, 2.72, 14.62], [-3.84, 1.36, 14.62], [-3.84, 0.0, 16.54], [-1.92, 4.08, 16.54], [-1.92, 2.72, 18.46], [-3.84, 1.36, 18.46], [-3.83, 5.43, 20.37], [-1.92, 4.08, 20.4], [-1.93, 2.79, 22.37], [-3.84, 1.38, 22.26], [-3.87, 0.04, 24.2], [-1.9, 4.19, 24.31], [-17.3, 2.34, 7.34], [-0.01, 1.2, 6.74], [-0.0, 0.0, 8.79], [-17.29, 4.08, 8.87], [-17.29, 2.7, 10.8], [-0.0, 1.34, 10.76], [0.0, 0.0, 12.7], [-17.29, 4.08, 12.7], [-17.29, 2.72, 14.62], [0.0, 1.36, 14.62], [0.0, 0.0, 16.54], [-17.29, 4.08, 16.54], [-17.29, 2.72, 18.46], [0.0, 1.36, 18.46], [-0.01, 0.01, 20.39], [-17.3, 4.09, 20.39], [-17.3, 2.76, 22.34], [-0.01, 1.42, 22.28], [0.0, 0.16, 24.25], [-17.37, 4.1, 24.32], [-1.5, 5.32, 36.53], [-4.71, 4.51, 36.54], [-5.97, 0.82, 35.66], [-2.77, 3.58, 35.67], [-3.42, 0.74, 35.4], [-6.62, 3.65, 35.39], [-1.49, 1.87, 34.68], [-4.7, 2.52, 34.68], [-6.31, 5.22, 33.63], [-3.1, 4.61, 33.63], [-4.41, 0.9, 32.82], [-7.62, 3.49, 32.82], [-1.78, 0.82, 32.49], [-4.99, 3.57, 32.49], [-6.29, 1.87, 31.62], [-3.09, 2.52, 31.62], [-4.68, 5.23, 30.71], [-1.46, 4.6, 30.73], [-2.74, 0.86, 29.87], [-5.99, 3.53, 29.77], [-6.58, 0.79, 29.5], [-3.34, 3.61, 29.57], [-4.63, 1.83, 28.77], [-1.45, 2.5, 28.64], [-3.02, 5.2, 27.73], [-6.3, 4.61, 27.64], [-7.53, 0.92, 26.66], [-4.32, 3.43, 27.11], [-4.97, 0.82, 26.68], [-1.75, 3.52, 26.46], [-3.06, 1.75, 25.89], [-6.14, 2.65, 25.83], [-14.31, 5.32, 36.53], [-17.51, 4.51, 36.54], [-18.78, 0.82, 35.66], [-15.58, 3.58, 35.67], [-16.23, 0.74, 35.4], [-0.22, 3.65, 35.39], [-14.3, 1.87, 34.68], [-17.51, 2.52, 34.68], [-19.12, 5.22, 33.63], [-15.91, 4.61, 33.63], [-17.22, 0.9, 32.82], [-1.21, 3.49, 32.82], [-14.59, 0.82, 32.49], [-17.8, 3.57, 32.49], [-19.1, 1.87, 31.62], [-15.9, 2.52, 31.62], [-17.49, 5.26, 30.7], [-14.27, 4.62, 30.71], [-15.58, 0.87, 29.79], [-18.79, 3.53, 29.88], [-0.12, 0.79, 29.48], [-16.17, 3.62, 29.56], [-17.48, 1.98, 28.62], [-14.25, 2.56, 28.73], [-15.87, 5.17, 27.69], [-19.03, 4.48, 27.69], [-1.11, 0.82, 26.92], [-17.13, 3.5, 26.54], [-17.82, 0.76, 26.69], [-14.55, 3.56, 26.62], [-15.78, 1.7, 25.86], [-19.05, 2.43, 25.68], [-7.91, 5.32, 36.53], [-11.11, 4.51, 36.54], [-12.37, 0.82, 35.66], [-9.17, 3.58, 35.67], [-9.82, 0.74, 35.4], [-13.03, 3.65, 35.39], [-7.9, 1.87, 34.68], [-11.1, 2.52, 34.68], [-12.71, 5.22, 33.63], [-9.51, 4.61, 33.63], [-10.82, 0.9, 32.82], [-14.02, 3.49, 32.82], [-8.19, 0.82, 32.49], [-11.39, 3.57, 32.49], [-12.69, 1.87, 31.62], [-9.5, 2.52, 31.62], [-11.07, 5.24, 30.72], [-7.87, 4.59, 30.71], [-9.18, 0.87, 29.88], [-12.36, 3.54, 29.87], [-12.92, 0.8, 29.53], [-9.74, 3.62, 29.51], [-11.03, 1.94, 28.65], [-7.9, 2.48, 28.6], [-9.42, 5.28, 27.73], [-12.62, 4.57, 27.71], [-13.92, 0.92, 27.08], [-10.7, 3.56, 26.73], [-11.37, 0.83, 26.61], [-8.23, 3.6, 26.52], [-9.46, 1.72, 25.61], [-12.65, 2.52, 25.86]], "largest_force_eV_per_A": 0.018}, "run_times": ["structure search with the learned potential PET-MAD and D3 (196 atoms): 297 s on 16 vCPUs (AMD EPYC).", "r²SCAN+rVV10 potentials and edges of a bulk crystal in our DFT code (2 atoms): 3 s on 16 vCPUs (AMD EPYC).", "HSE06 band edges of a bulk crystal in our DFT code (2 atoms): 8 s on 16 vCPUs (Intel Xeon).", "r²SCAN+rVV10 relaxation of a slab in our DFT code, 3 runs (96 to 196 atoms): 68 to 1,127 s each on 16 vCPUs (AMD EPYC).", "r²SCAN+rVV10 single point of a slab in our DFT code (196 atoms): 248 s on 60 vCPUs (Intel Xeon).", "r²SCAN+rVV10 single point of a slab in our DFT code, 2 runs (96 to 100 atoms): 86 to 114 s each on 16 vCPUs (AMD EPYC)."]}